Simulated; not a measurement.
{"series": "Thermal ALD on C54-TiSi₂(111) with Si3H8", "what_changes": "the metal's precursor", "about": "These values are gathered from the members' own records, and the series may have further members that aren't given here. A pair of members is compared in the methods that have both. The methods disagree on it if two put it in opposite orders, each by more than any stated margin, and it's otherwise too close to tell if one is within that margin. Signs are counted likewise. A percentage is null where the mean size is within the margin. Agreement between methods doesn't show that they're right.", "quantities": [{"quantity": "the lowest temperature at which the film grows, limited or not, in K", "methods_and_checks": ["Our own mean-field simulations of thermal ALD on one face of the film, every 25 °C from 50 to 650 °C, with rate constants from plane-wave DFT: rev-vdW-DF2's structures and vibrations, and each functional's single points. Doses are 10 Pa of the precursor for 2 s and 100 Pa of each co-reactant for 10 s. optB88-vdW is close kin to rev-vdW-DF2, and RPBE has no dispersion, which can give a molecule a false barrier to landing. The model has only the film's own surface and buries free carbon only where a quantity says so, so it can miss the decomposition that ends a real window. It assumes that by-products never return, so that an uphill cycle can run, that a dose of Si or B limits itself, and that just one layer of a compound film can react in a cycle, and mixes freely. It also assumes that H and a co-reactant's own species don't crowd the precursor's, though in DFT's layers they do. Many windows rest on that, so a note gives rev-vdW-DF2's value with shared crowding where it differs. Each cycle has its own list of steps, whose choice can change a carbon-bearing precursor's growth hundreds of times, and decide whether there is any. A full layer can jam, since a step's products need their whole size in it, which can give a false lack of growth. Growth can be very sensitive to those sizes: making one residue 7% smaller cut one cycle's a hundredfold, and giving fragments that differ only in H their own sizes, in place of one, moved some onsets by over 200 K, in several functionals alike. Growth counts as the film's where it's near its composition, the precursor doesn't go on depositing with its residues, and no one foreign solid stays favoured, with over one atom a nm² of its foreign elements on the face, through all the doses (in unlimited growth, the precursor's) of the last cycle, or of most of the last ones where they swing. One usually is after some dose, so a real film may be impure. Growth doesn't count as self-limited where a longer dose of the precursor, or of a co-reactant with Al or Zn, was found to raise the deposit steeply, to several layers. All four functionals put every checked deposition from a halide, a carbonyl or RuO4 too far uphill, by about half of its enthalpy's mean size, so a lack of growth, or etching, may be false even where they agree. This model missed our pass mark against published processes (70% of each outcome right, and temperatures within 50 K, better than guessing their median and 75% in order). So did an earlier version, whose cases guided its changes. It ran at its own doses, on flat faces, and is fitted to no case, but wasn't built blind to any. Growth counted, self-limited or not, at any temperature that the paper tried, unless one foreign solid stayed favoured. The figures are rev-vdW-DF2's. Its new cases are too few for a pass. Of 6 processes that grew the metal, it grew it in 3, but all of those are just old cases with one more dose. In 6 that grew an oxide or a nitride, it grew no metal, but nothing else either. For 7 precursors, its temperatures of decomposition were a mean 219 K from the published ones (42% of the absolute temperature; +162 K with its sign), or 120 K (23%; +40 K) if their carbon can become graphite, against 85 K for guessing their median. Many of the published ones are only upper bounds, and one is disputed. On the old cases, which are no test of the changes, it grew the metal in 19 of the 24 that did (RPBE in 4, and rev-vdW-DF2 in 2 if every adsorbate crowds every other), and wrongly in 3 of the 11 that didn't. It was off by 78 K (16%; +58 K) in 18 lowest reported temperatures of growth, against 47 K for guessing, and by 267 K (50%; +255 K) in 8 of decomposition, or 126 K (24%; +37 K) with graphite, against 86 K. Temperatures outside 50 to 650 °C count as those ends, and without graphite 9 of the 15 precursors didn't decompose below 650 °C. Most of the processes that grew the metal burn the ligands of Ru, Rh or Ir, and none confirms the model's growth from a chloride, or of a silicide or an aluminide. The model also missed our pass mark on published processes for Co, Cu, Ni, Pt, W and four nitrides, with no silicide or aluminide among them. They were listed beforehand, but the model was then changed after runs on closely related cycles, and a few weren't calculated. In rev-vdW-DF2 it grew the metal in 13 of 15 that did (7 if every adsorbate crowds every other, and 4 in RPBE), though two of those were only a Cu precursor's own decomposition. The count stayed at 13 until more of nitrogen's steps were added, which made it 14, but that came after these results had been seen, so the gain is no test. It grew the metal in just 2 of 12 more that had been set aside as poorer tests. It grew a conducting nitride in 2 of 10 that did, and only from 450 °C. Of 28 that gave an oxide, another nitride or nothing, it wrongly grew the conductor in 11 (4 with that crowding), and nothing in 14. With O₂ or O₃ as the only co-reactant, all 12 processes of Co, Cu, Ni and W really gave oxides, but it gave the metal in 7. It was off by a mean 122 K (23% of the absolute temperature; +89 K with its sign) in 11 lowest reported temperatures of growth, most of all on the nitrides, against 79 K for guessing their median. In 11 temperatures of decomposition, many only bounds and none on Cu or Ni, it was off by 264 K (51%; +264 K), or 135 K (26%; +84 K) with graphite, against 66 K. Those figures count as 650 °C the 2 that didn't grow below that, and the 7 that didn't decompose (1 with graphite)."], "members": [{"member": "Ti(C6H6)2", "note": "None up to 923 K in rev-vdW-DF2, r²SCAN+rVV10, optB88-vdW and RPBE. The precursor's carbon has no sink in the model's main runs, so any that stays shuts the face, and limits the growth by assumption. A lack of deposition by the precursor alone, or a window's upper end, is therefore no sign that it's stable. In the other limit, if its carbon can also become graphite with no barrier, which may be too easy, the precursor alone first goes on depositing at 425 °C in rev-vdW-DF2. Only bare C atoms and chains become graphite, so any other fragments can jam the face, and delay that by over 100 K. Near or below the simulated amounts of Si*, DFT's layers rebuild the face or react, so their saturation is unsure, and a real face may go on reacting."}, {"member": "Ti(CH3)2Cp2", "note": "None up to 923 K in rev-vdW-DF2, r²SCAN+rVV10, optB88-vdW and RPBE. The precursor's carbon has no sink in the model's main runs, so any that stays shuts the face, and limits the growth by assumption. A lack of deposition by the precursor alone, or a window's upper end, is therefore no sign that it's stable. In the other limit, if its carbon can also become graphite with no barrier, which may be too easy, the precursor alone first goes on depositing at 475 °C in rev-vdW-DF2. Only bare C atoms and chains become graphite, so any other fragments can jam the face, and delay that by over 100 K. Near or below the simulated amounts of Si*, DFT's layers rebuild the face or react, so their saturation is unsure, and a real face may go on reacting."}, {"member": "Ti(CH3)Cl3", "note": "None up to 923 K in rev-vdW-DF2, r²SCAN+rVV10, optB88-vdW and RPBE. The precursor's carbon has no sink in the model's main runs, so any that stays shuts the face, and limits the growth by assumption. A lack of deposition by the precursor alone, or a window's upper end, is therefore no sign that it's stable. In the other limit, if its carbon can also become graphite with no barrier, which may be too easy, the precursor alone first goes on depositing at 200 °C in rev-vdW-DF2. Only bare C atoms and chains become graphite, so any other fragments can jam the face, and delay that by over 100 K. Near or below the simulated amounts of C* and Si*, DFT's layers rebuild the face or react, so their saturation is unsure, and a real face may go on reacting."}, {"member": "Ti(CH3CH(CH3)O)4", "note": "None up to 923 K in rev-vdW-DF2, r²SCAN+rVV10, optB88-vdW and RPBE. The precursor's carbon has no sink in the model's main runs, so any that stays shuts the face, and limits the growth by assumption. A lack of deposition by the precursor alone, or a window's upper end, is therefore no sign that it's stable. In the other limit, if its carbon can also become graphite with no barrier, which may be too easy, the precursor alone first goes on depositing at 650 °C in rev-vdW-DF2. Only bare C atoms and chains become graphite, so any other fragments can jam the face, and delay that by over 100 K. Near or below the simulated amounts of O* and Si*, DFT's layers rebuild the face or react, so their saturation is unsure, and a real face may go on reacting."}, {"member": "Ti(N(CH3)2)2Cl2", "note": "None up to 923 K in rev-vdW-DF2, r²SCAN+rVV10, optB88-vdW and RPBE. Any metal from the precursor by itself grows at this compound face's rates, though it would soon cover the face, so such growth may be false. The precursor's carbon has no sink in the model's main runs, so any that stays shuts the face, and limits the growth by assumption. A lack of deposition by the precursor alone, or a window's upper end, is therefore no sign that it's stable. Only bare C atoms and chains become graphite, so any other fragments can jam the face, and delay that by over 100 K. Near or below the simulated amounts of C* and Si*, DFT's layers rebuild the face or react, so their saturation is unsure, and a real face may go on reacting."}, {"member": "Ti(N(CH3)2)3Cp", "note": "None up to 923 K in rev-vdW-DF2, r²SCAN+rVV10, optB88-vdW and RPBE. The precursor's carbon has no sink in the model's main runs, so any that stays shuts the face, and limits the growth by assumption. A lack of deposition by the precursor alone, or a window's upper end, is therefore no sign that it's stable. In the other limit, if its carbon can also become graphite with no barrier, which may be too easy, the precursor alone first goes on depositing at 575 °C in rev-vdW-DF2. Only bare C atoms and chains become graphite, so any other fragments can jam the face, and delay that by over 100 K. Near or below the simulated amounts of Si*, DFT's layers rebuild the face or react, so their saturation is unsure, and a real face may go on reacting."}, {"member": "Ti(N(CH3)2)4", "note": "None up to 923 K in rev-vdW-DF2, r²SCAN+rVV10, optB88-vdW and RPBE. Any metal from the precursor by itself grows at this compound face's rates, though it would soon cover the face, so such growth may be false. The precursor's carbon has no sink in the model's main runs, so any that stays shuts the face, and limits the growth by assumption. A lack of deposition by the precursor alone, or a window's upper end, is therefore no sign that it's stable. In the other limit, if its carbon can also become graphite with no barrier, which may be too easy, the precursor alone first goes on depositing at 150 °C in rev-vdW-DF2. Only bare C atoms and chains become graphite, so any other fragments can jam the face, and delay that by over 100 K. Near or below the simulated amounts of C* and Si*, DFT's layers rebuild the face or react, so their saturation is unsure, and a real face may go on reacting."}, {"member": "TiBr4", "note": "None up to 923 K in rev-vdW-DF2, r²SCAN+rVV10, optB88-vdW and RPBE. Near or below the simulated amounts of Si*, DFT's layers rebuild the face or react, so their saturation is unsure, and a real face may go on reacting."}, {"member": "TiCl4", "note": "None up to 923 K in rev-vdW-DF2, r²SCAN+rVV10, optB88-vdW and RPBE. Near or below the simulated amounts of Si*, DFT's layers rebuild the face or react, so their saturation is unsure, and a real face may go on reacting."}, {"member": "TiCpCl3", "note": "None up to 923 K in rev-vdW-DF2, r²SCAN+rVV10, optB88-vdW and RPBE. The precursor's carbon has no sink in the model's main runs, so any that stays shuts the face, and limits the growth by assumption. A lack of deposition by the precursor alone, or a window's upper end, is therefore no sign that it's stable. In the other limit, if its carbon can also become graphite with no barrier, which may be too easy, the precursor alone first goes on depositing at 475 °C in rev-vdW-DF2. Only bare C atoms and chains become graphite, so any other fragments can jam the face, and delay that by over 100 K. Near or below the simulated amounts of Si*, DFT's layers rebuild the face or react, so their saturation is unsure, and a real face may go on reacting."}, {"member": "TiF4", "note": "None up to 923 K in RPBE. With shared crowding, none. TiF3 leaves as fast as its vapour pressure in the model allows at 375 to 425 °C in r²SCAN+rVV10; 325 to 350 °C in optB88-vdW. That rate is an upper bound, and the pressure can be several powers of ten off, so any etching, onset or end of growth there is unsure. In rev-vdW-DF2 at 350 to 400 °C a dose converts or removes nearly all of the main solid in the one layer within reach, so with a deeper reach it might go on. Near or below the simulated amounts of Si*, DFT's layers rebuild the face or react, so their saturation is unsure, and a real face may go on reacting.", "rev-vdW-DF2": 548.0}, {"member": "TiI4", "note": "None up to 923 K in rev-vdW-DF2, r²SCAN+rVV10 and RPBE. With shared crowding, 623 K. Up to 400 °C the film is etched as TiI3 (which is assumed to be as volatile as TiBr3) in only some functionals (400 °C in r²SCAN+rVV10), so that may be their error. Near or below the simulated amounts of Si*, DFT's layers rebuild the face or react, so their saturation is unsure, and a real face may go on reacting.", "optB88-vdW": 648.0}]}, {"quantity": "the lowest temperature at which the precursor by itself goes on depositing its metal, or a carbide, nitride, oxide or phosphide of it, in K", "methods_and_checks": ["Our own mean-field simulations of thermal ALD on one face of the film, every 25 °C from 50 to 650 °C, with rate constants from plane-wave DFT: rev-vdW-DF2's structures and vibrations, and each functional's single points. Doses are 10 Pa of the precursor for 2 s and 100 Pa of each co-reactant for 10 s. optB88-vdW is close kin to rev-vdW-DF2, and RPBE has no dispersion, which can give a molecule a false barrier to landing. The model has only the film's own surface and buries free carbon only where a quantity says so, so it can miss the decomposition that ends a real window. It assumes that by-products never return, so that an uphill cycle can run, that a dose of Si or B limits itself, and that just one layer of a compound film can react in a cycle, and mixes freely. It also assumes that H and a co-reactant's own species don't crowd the precursor's, though in DFT's layers they do. Many windows rest on that, so a note gives rev-vdW-DF2's value with shared crowding where it differs. Each cycle has its own list of steps, whose choice can change a carbon-bearing precursor's growth hundreds of times, and decide whether there is any. A full layer can jam, since a step's products need their whole size in it, which can give a false lack of growth. Growth can be very sensitive to those sizes: making one residue 7% smaller cut one cycle's a hundredfold, and giving fragments that differ only in H their own sizes, in place of one, moved some onsets by over 200 K, in several functionals alike. Growth counts as the film's where it's near its composition, the precursor doesn't go on depositing with its residues, and no one foreign solid stays favoured, with over one atom a nm² of its foreign elements on the face, through all the doses (in unlimited growth, the precursor's) of the last cycle, or of most of the last ones where they swing. One usually is after some dose, so a real film may be impure. Growth doesn't count as self-limited where a longer dose of the precursor, or of a co-reactant with Al or Zn, was found to raise the deposit steeply, to several layers. All four functionals put every checked deposition from a halide, a carbonyl or RuO4 too far uphill, by about half of its enthalpy's mean size, so a lack of growth, or etching, may be false even where they agree. This model missed our pass mark against published processes (70% of each outcome right, and temperatures within 50 K, better than guessing their median and 75% in order). So did an earlier version, whose cases guided its changes. It ran at its own doses, on flat faces, and is fitted to no case, but wasn't built blind to any. Growth counted, self-limited or not, at any temperature that the paper tried, unless one foreign solid stayed favoured. The figures are rev-vdW-DF2's. Its new cases are too few for a pass. Of 6 processes that grew the metal, it grew it in 3, but all of those are just old cases with one more dose. In 6 that grew an oxide or a nitride, it grew no metal, but nothing else either. For 7 precursors, its temperatures of decomposition were a mean 219 K from the published ones (42% of the absolute temperature; +162 K with its sign), or 120 K (23%; +40 K) if their carbon can become graphite, against 85 K for guessing their median. Many of the published ones are only upper bounds, and one is disputed. On the old cases, which are no test of the changes, it grew the metal in 19 of the 24 that did (RPBE in 4, and rev-vdW-DF2 in 2 if every adsorbate crowds every other), and wrongly in 3 of the 11 that didn't. It was off by 78 K (16%; +58 K) in 18 lowest reported temperatures of growth, against 47 K for guessing, and by 267 K (50%; +255 K) in 8 of decomposition, or 126 K (24%; +37 K) with graphite, against 86 K. Temperatures outside 50 to 650 °C count as those ends, and without graphite 9 of the 15 precursors didn't decompose below 650 °C. Most of the processes that grew the metal burn the ligands of Ru, Rh or Ir, and none confirms the model's growth from a chloride, or of a silicide or an aluminide. The model also missed our pass mark on published processes for Co, Cu, Ni, Pt, W and four nitrides, with no silicide or aluminide among them. They were listed beforehand, but the model was then changed after runs on closely related cycles, and a few weren't calculated. In rev-vdW-DF2 it grew the metal in 13 of 15 that did (7 if every adsorbate crowds every other, and 4 in RPBE), though two of those were only a Cu precursor's own decomposition. The count stayed at 13 until more of nitrogen's steps were added, which made it 14, but that came after these results had been seen, so the gain is no test. It grew the metal in just 2 of 12 more that had been set aside as poorer tests. It grew a conducting nitride in 2 of 10 that did, and only from 450 °C. Of 28 that gave an oxide, another nitride or nothing, it wrongly grew the conductor in 11 (4 with that crowding), and nothing in 14. With O₂ or O₃ as the only co-reactant, all 12 processes of Co, Cu, Ni and W really gave oxides, but it gave the metal in 7. It was off by a mean 122 K (23% of the absolute temperature; +89 K with its sign) in 11 lowest reported temperatures of growth, most of all on the nitrides, against 79 K for guessing their median. In 11 temperatures of decomposition, many only bounds and none on Cu or Ni, it was off by 264 K (51%; +264 K), or 135 K (26%; +84 K) with graphite, against 66 K. Those figures count as 650 °C the 2 that didn't grow below that, and the 7 that didn't decompose (1 with graphite)."], "members": [{"member": "Ti(C6H6)2", "note": "No temperature can be given in rev-vdW-DF2, r²SCAN+rVV10, optB88-vdW and RPBE. The precursor's carbon has no sink in the model's main runs, so any that stays shuts the face, and limits the growth by assumption. A lack of deposition by the precursor alone, or a window's upper end, is therefore no sign that it's stable. In the other limit, if its carbon can also become graphite with no barrier, which may be too easy, the precursor alone first goes on depositing at 425 °C in rev-vdW-DF2. Only bare C atoms and chains become graphite, so any other fragments can jam the face, and delay that by over 100 K."}, {"member": "Ti(CH3)2Cp2", "note": "No temperature can be given in rev-vdW-DF2, r²SCAN+rVV10, optB88-vdW and RPBE. The precursor's carbon has no sink in the model's main runs, so any that stays shuts the face, and limits the growth by assumption. A lack of deposition by the precursor alone, or a window's upper end, is therefore no sign that it's stable. In the other limit, if its carbon can also become graphite with no barrier, which may be too easy, the precursor alone first goes on depositing at 475 °C in rev-vdW-DF2. Only bare C atoms and chains become graphite, so any other fragments can jam the face, and delay that by over 100 K."}, {"member": "Ti(CH3)Cl3", "note": "No temperature can be given in rev-vdW-DF2, r²SCAN+rVV10, optB88-vdW and RPBE. The precursor's carbon has no sink in the model's main runs, so any that stays shuts the face, and limits the growth by assumption. A lack of deposition by the precursor alone, or a window's upper end, is therefore no sign that it's stable. In the other limit, if its carbon can also become graphite with no barrier, which may be too easy, the precursor alone first goes on depositing at 200 °C in rev-vdW-DF2. Only bare C atoms and chains become graphite, so any other fragments can jam the face, and delay that by over 100 K. Near or below the simulated amounts of C*, DFT's layers rebuild the face or react, so their saturation is unsure, and a real face may go on reacting."}, {"member": "Ti(CH3CH(CH3)O)4", "note": "No temperature can be given in rev-vdW-DF2, r²SCAN+rVV10, optB88-vdW and RPBE. The precursor's carbon has no sink in the model's main runs, so any that stays shuts the face, and limits the growth by assumption. A lack of deposition by the precursor alone, or a window's upper end, is therefore no sign that it's stable. In the other limit, if its carbon can also become graphite with no barrier, which may be too easy, the precursor alone first goes on depositing at 650 °C in rev-vdW-DF2. Only bare C atoms and chains become graphite, so any other fragments can jam the face, and delay that by over 100 K. Near or below the simulated amounts of O*, DFT's layers rebuild the face or react, so their saturation is unsure, and a real face may go on reacting."}, {"member": "Ti(N(CH3)2)2Cl2", "note": "No temperature can be given in RPBE. Any metal from the precursor by itself grows at this compound face's rates, though it would soon cover the face, so such growth may be false. The precursor's carbon has no sink in the model's main runs, so any that stays shuts the face, and limits the growth by assumption. A lack of deposition by the precursor alone, or a window's upper end, is therefore no sign that it's stable. Only bare C atoms and chains become graphite, so any other fragments can jam the face, and delay that by over 100 K. Near or below the simulated amounts of C*, DFT's layers rebuild the face or react, so their saturation is unsure, and a real face may go on reacting.", "r²SCAN+rVV10": 573.0, "optB88-vdW": 548.0}, {"member": "Ti(N(CH3)2)3Cp", "note": "No temperature can be given in rev-vdW-DF2, r²SCAN+rVV10, optB88-vdW and RPBE. The precursor's carbon has no sink in the model's main runs, so any that stays shuts the face, and limits the growth by assumption. A lack of deposition by the precursor alone, or a window's upper end, is therefore no sign that it's stable. In the other limit, if its carbon can also become graphite with no barrier, which may be too easy, the precursor alone first goes on depositing at 575 °C in rev-vdW-DF2. Only bare C atoms and chains become graphite, so any other fragments can jam the face, and delay that by over 100 K."}, {"member": "Ti(N(CH3)2)4", "note": "No temperature can be given in RPBE. With shared crowding, 448 K. Any metal from the precursor by itself grows at this compound face's rates, though it would soon cover the face, so such growth may be false. The precursor's carbon has no sink in the model's main runs, so any that stays shuts the face, and limits the growth by assumption. A lack of deposition by the precursor alone, or a window's upper end, is therefore no sign that it's stable. In the other limit, if its carbon can also become graphite with no barrier, which may be too easy, the precursor alone first goes on depositing at 150 °C in rev-vdW-DF2. Only bare C atoms and chains become graphite, so any other fragments can jam the face, and delay that by over 100 K. Near or below the simulated amounts of C*, DFT's layers rebuild the face or react, so their saturation is unsure, and a real face may go on reacting."}, {"member": "TiBr4", "note": "None up to 923 K in rev-vdW-DF2, r²SCAN+rVV10, optB88-vdW and RPBE."}, {"member": "TiCl4", "note": "None up to 923 K in rev-vdW-DF2, r²SCAN+rVV10, optB88-vdW and RPBE."}, {"member": "TiCpCl3", "note": "No temperature can be given in rev-vdW-DF2, r²SCAN+rVV10, optB88-vdW and RPBE. The precursor's carbon has no sink in the model's main runs, so any that stays shuts the face, and limits the growth by assumption. A lack of deposition by the precursor alone, or a window's upper end, is therefore no sign that it's stable. In the other limit, if its carbon can also become graphite with no barrier, which may be too easy, the precursor alone first goes on depositing at 475 °C in rev-vdW-DF2. Only bare C atoms and chains become graphite, so any other fragments can jam the face, and delay that by over 100 K."}, {"member": "TiF4", "note": "None up to 923 K in rev-vdW-DF2, r²SCAN+rVV10, optB88-vdW and RPBE. TiF3 leaves as fast as its vapour pressure in the model allows at 375 to 400 °C in r²SCAN+rVV10; 325 to 350 °C in optB88-vdW. That rate is an upper bound, and the pressure can be several powers of ten off, so any etching, onset or end of growth there is unsure."}, {"member": "TiI4", "note": "None up to 923 K in rev-vdW-DF2, r²SCAN+rVV10, optB88-vdW and RPBE."}]}, {"quantity": "the lowest temperature at which one dose of the precursor by itself leaves a C atom a nm² in broken ligands, in K", "methods_and_checks": ["Our own mean-field simulations of thermal ALD on one face of the film, every 25 °C from 50 to 650 °C, with rate constants from plane-wave DFT: rev-vdW-DF2's structures and vibrations, and each functional's single points. Doses are 10 Pa of the precursor for 2 s and 100 Pa of each co-reactant for 10 s. optB88-vdW is close kin to rev-vdW-DF2, and RPBE has no dispersion, which can give a molecule a false barrier to landing. The model has only the film's own surface and buries free carbon only where a quantity says so, so it can miss the decomposition that ends a real window. It assumes that by-products never return, so that an uphill cycle can run, that a dose of Si or B limits itself, and that just one layer of a compound film can react in a cycle, and mixes freely. It also assumes that H and a co-reactant's own species don't crowd the precursor's, though in DFT's layers they do. Many windows rest on that, so a note gives rev-vdW-DF2's value with shared crowding where it differs. Each cycle has its own list of steps, whose choice can change a carbon-bearing precursor's growth hundreds of times, and decide whether there is any. A full layer can jam, since a step's products need their whole size in it, which can give a false lack of growth. Growth can be very sensitive to those sizes: making one residue 7% smaller cut one cycle's a hundredfold, and giving fragments that differ only in H their own sizes, in place of one, moved some onsets by over 200 K, in several functionals alike. Growth counts as the film's where it's near its composition, the precursor doesn't go on depositing with its residues, and no one foreign solid stays favoured, with over one atom a nm² of its foreign elements on the face, through all the doses (in unlimited growth, the precursor's) of the last cycle, or of most of the last ones where they swing. One usually is after some dose, so a real film may be impure. Growth doesn't count as self-limited where a longer dose of the precursor, or of a co-reactant with Al or Zn, was found to raise the deposit steeply, to several layers. All four functionals put every checked deposition from a halide, a carbonyl or RuO4 too far uphill, by about half of its enthalpy's mean size, so a lack of growth, or etching, may be false even where they agree. This model missed our pass mark against published processes (70% of each outcome right, and temperatures within 50 K, better than guessing their median and 75% in order). So did an earlier version, whose cases guided its changes. It ran at its own doses, on flat faces, and is fitted to no case, but wasn't built blind to any. Growth counted, self-limited or not, at any temperature that the paper tried, unless one foreign solid stayed favoured. The figures are rev-vdW-DF2's. Its new cases are too few for a pass. Of 6 processes that grew the metal, it grew it in 3, but all of those are just old cases with one more dose. In 6 that grew an oxide or a nitride, it grew no metal, but nothing else either. For 7 precursors, its temperatures of decomposition were a mean 219 K from the published ones (42% of the absolute temperature; +162 K with its sign), or 120 K (23%; +40 K) if their carbon can become graphite, against 85 K for guessing their median. Many of the published ones are only upper bounds, and one is disputed. On the old cases, which are no test of the changes, it grew the metal in 19 of the 24 that did (RPBE in 4, and rev-vdW-DF2 in 2 if every adsorbate crowds every other), and wrongly in 3 of the 11 that didn't. It was off by 78 K (16%; +58 K) in 18 lowest reported temperatures of growth, against 47 K for guessing, and by 267 K (50%; +255 K) in 8 of decomposition, or 126 K (24%; +37 K) with graphite, against 86 K. Temperatures outside 50 to 650 °C count as those ends, and without graphite 9 of the 15 precursors didn't decompose below 650 °C. Most of the processes that grew the metal burn the ligands of Ru, Rh or Ir, and none confirms the model's growth from a chloride, or of a silicide or an aluminide. The model also missed our pass mark on published processes for Co, Cu, Ni, Pt, W and four nitrides, with no silicide or aluminide among them. They were listed beforehand, but the model was then changed after runs on closely related cycles, and a few weren't calculated. In rev-vdW-DF2 it grew the metal in 13 of 15 that did (7 if every adsorbate crowds every other, and 4 in RPBE), though two of those were only a Cu precursor's own decomposition. The count stayed at 13 until more of nitrogen's steps were added, which made it 14, but that came after these results had been seen, so the gain is no test. It grew the metal in just 2 of 12 more that had been set aside as poorer tests. It grew a conducting nitride in 2 of 10 that did, and only from 450 °C. Of 28 that gave an oxide, another nitride or nothing, it wrongly grew the conductor in 11 (4 with that crowding), and nothing in 14. With O₂ or O₃ as the only co-reactant, all 12 processes of Co, Cu, Ni and W really gave oxides, but it gave the metal in 7. It was off by a mean 122 K (23% of the absolute temperature; +89 K with its sign) in 11 lowest reported temperatures of growth, most of all on the nitrides, against 79 K for guessing their median. In 11 temperatures of decomposition, many only bounds and none on Cu or Ni, it was off by 264 K (51%; +264 K), or 135 K (26%; +84 K) with graphite, against 66 K. Those figures count as 650 °C the 2 that didn't grow below that, and the 7 that didn't decompose (1 with graphite)."], "members": [{"member": "Ti(C6H6)2", "note": "None up to 923 K in RPBE. Perhaps lower in rev-vdW-DF2, r²SCAN+rVV10 and optB88-vdW. The precursor's carbon has no sink in the model's main runs, so any that stays shuts the face, and limits the growth by assumption. A lack of deposition by the precursor alone, or a window's upper end, is therefore no sign that it's stable. In the other limit, if its carbon can also become graphite with no barrier, which may be too easy, the precursor alone first goes on depositing at 425 °C in rev-vdW-DF2. Only bare C atoms and chains become graphite, so any other fragments can jam the face, and delay that by over 100 K.", "rev-vdW-DF2": 323.0, "r²SCAN+rVV10": 323.0, "optB88-vdW": 323.0}, {"member": "Ti(CH3)2Cp2", "note": "None up to 923 K in RPBE. Perhaps lower in rev-vdW-DF2, r²SCAN+rVV10 and optB88-vdW. The precursor's carbon has no sink in the model's main runs, so any that stays shuts the face, and limits the growth by assumption. A lack of deposition by the precursor alone, or a window's upper end, is therefore no sign that it's stable. In the other limit, if its carbon can also become graphite with no barrier, which may be too easy, the precursor alone first goes on depositing at 475 °C in rev-vdW-DF2. Only bare C atoms and chains become graphite, so any other fragments can jam the face, and delay that by over 100 K.", "rev-vdW-DF2": 323.0, "r²SCAN+rVV10": 323.0, "optB88-vdW": 323.0}, {"member": "Ti(CH3)Cl3", "note": "None up to 923 K in RPBE. Perhaps lower in rev-vdW-DF2, r²SCAN+rVV10 and optB88-vdW. The precursor's carbon has no sink in the model's main runs, so any that stays shuts the face, and limits the growth by assumption. A lack of deposition by the precursor alone, or a window's upper end, is therefore no sign that it's stable. In the other limit, if its carbon can also become graphite with no barrier, which may be too easy, the precursor alone first goes on depositing at 200 °C in rev-vdW-DF2. Only bare C atoms and chains become graphite, so any other fragments can jam the face, and delay that by over 100 K. Near or below the simulated amounts of C*, DFT's layers rebuild the face or react, so their saturation is unsure, and a real face may go on reacting.", "rev-vdW-DF2": 323.0, "r²SCAN+rVV10": 323.0, "optB88-vdW": 323.0}, {"member": "Ti(CH3CH(CH3)O)4", "note": "None up to 923 K in RPBE. With shared crowding, 398 K. The precursor's carbon has no sink in the model's main runs, so any that stays shuts the face, and limits the growth by assumption. A lack of deposition by the precursor alone, or a window's upper end, is therefore no sign that it's stable. In the other limit, if its carbon can also become graphite with no barrier, which may be too easy, the precursor alone first goes on depositing at 650 °C in rev-vdW-DF2. Only bare C atoms and chains become graphite, so any other fragments can jam the face, and delay that by over 100 K. Near or below the simulated amounts of O*, DFT's layers rebuild the face or react, so their saturation is unsure, and a real face may go on reacting.", "rev-vdW-DF2": 373.0, "r²SCAN+rVV10": 398.0, "optB88-vdW": 398.0}, {"member": "Ti(N(CH3)2)2Cl2", "note": "None up to 923 K in RPBE. With shared crowding, 398 K. Any metal from the precursor by itself grows at this compound face's rates, though it would soon cover the face, so such growth may be false. The precursor's carbon has no sink in the model's main runs, so any that stays shuts the face, and limits the growth by assumption. A lack of deposition by the precursor alone, or a window's upper end, is therefore no sign that it's stable. Only bare C atoms and chains become graphite, so any other fragments can jam the face, and delay that by over 100 K. Near or below the simulated amounts of C*, DFT's layers rebuild the face or react, so their saturation is unsure, and a real face may go on reacting.", "rev-vdW-DF2": 373.0, "r²SCAN+rVV10": 423.0, "optB88-vdW": 423.0}, {"member": "Ti(N(CH3)2)3Cp", "note": "None up to 923 K in RPBE. With shared crowding, 423 K. The precursor's carbon has no sink in the model's main runs, so any that stays shuts the face, and limits the growth by assumption. A lack of deposition by the precursor alone, or a window's upper end, is therefore no sign that it's stable. In the other limit, if its carbon can also become graphite with no barrier, which may be too easy, the precursor alone first goes on depositing at 575 °C in rev-vdW-DF2. Only bare C atoms and chains become graphite, so any other fragments can jam the face, and delay that by over 100 K.", "rev-vdW-DF2": 398.0, "r²SCAN+rVV10": 423.0, "optB88-vdW": 423.0}, {"member": "Ti(N(CH3)2)4", "note": "None up to 923 K in RPBE. Perhaps lower in rev-vdW-DF2 and optB88-vdW. Any metal from the precursor by itself grows at this compound face's rates, though it would soon cover the face, so such growth may be false. The precursor's carbon has no sink in the model's main runs, so any that stays shuts the face, and limits the growth by assumption. A lack of deposition by the precursor alone, or a window's upper end, is therefore no sign that it's stable. In the other limit, if its carbon can also become graphite with no barrier, which may be too easy, the precursor alone first goes on depositing at 150 °C in rev-vdW-DF2. Only bare C atoms and chains become graphite, so any other fragments can jam the face, and delay that by over 100 K. Near or below the simulated amounts of C*, DFT's layers rebuild the face or react, so their saturation is unsure, and a real face may go on reacting.", "rev-vdW-DF2": 323.0, "r²SCAN+rVV10": 348.0, "optB88-vdW": 323.0}, {"member": "TiCpCl3", "note": "None up to 923 K in RPBE. The precursor's carbon has no sink in the model's main runs, so any that stays shuts the face, and limits the growth by assumption. A lack of deposition by the precursor alone, or a window's upper end, is therefore no sign that it's stable. In the other limit, if its carbon can also become graphite with no barrier, which may be too easy, the precursor alone first goes on depositing at 475 °C in rev-vdW-DF2. Only bare C atoms and chains become graphite, so any other fragments can jam the face, and delay that by over 100 K.", "rev-vdW-DF2": 623.0, "r²SCAN+rVV10": 648.0}]}, {"quantity": "the lowest temperature at which the precursor by itself goes on depositing if its carbon can also become graphite with no barrier, in K", "methods_and_checks": ["Our own mean-field simulations of thermal ALD on one face of the film, every 25 °C from 50 to 650 °C, with rate constants from plane-wave DFT: rev-vdW-DF2's structures and vibrations, and each functional's single points. Doses are 10 Pa of the precursor for 2 s and 100 Pa of each co-reactant for 10 s. optB88-vdW is close kin to rev-vdW-DF2, and RPBE has no dispersion, which can give a molecule a false barrier to landing. The model has only the film's own surface and buries free carbon only where a quantity says so, so it can miss the decomposition that ends a real window. It assumes that by-products never return, so that an uphill cycle can run, that a dose of Si or B limits itself, and that just one layer of a compound film can react in a cycle, and mixes freely. It also assumes that H and a co-reactant's own species don't crowd the precursor's, though in DFT's layers they do. Many windows rest on that, so a note gives rev-vdW-DF2's value with shared crowding where it differs. Each cycle has its own list of steps, whose choice can change a carbon-bearing precursor's growth hundreds of times, and decide whether there is any. A full layer can jam, since a step's products need their whole size in it, which can give a false lack of growth. Growth can be very sensitive to those sizes: making one residue 7% smaller cut one cycle's a hundredfold, and giving fragments that differ only in H their own sizes, in place of one, moved some onsets by over 200 K, in several functionals alike. Growth counts as the film's where it's near its composition, the precursor doesn't go on depositing with its residues, and no one foreign solid stays favoured, with over one atom a nm² of its foreign elements on the face, through all the doses (in unlimited growth, the precursor's) of the last cycle, or of most of the last ones where they swing. One usually is after some dose, so a real film may be impure. Growth doesn't count as self-limited where a longer dose of the precursor, or of a co-reactant with Al or Zn, was found to raise the deposit steeply, to several layers. All four functionals put every checked deposition from a halide, a carbonyl or RuO4 too far uphill, by about half of its enthalpy's mean size, so a lack of growth, or etching, may be false even where they agree. This model missed our pass mark against published processes (70% of each outcome right, and temperatures within 50 K, better than guessing their median and 75% in order). So did an earlier version, whose cases guided its changes. It ran at its own doses, on flat faces, and is fitted to no case, but wasn't built blind to any. Growth counted, self-limited or not, at any temperature that the paper tried, unless one foreign solid stayed favoured. The figures are rev-vdW-DF2's. Its new cases are too few for a pass. Of 6 processes that grew the metal, it grew it in 3, but all of those are just old cases with one more dose. In 6 that grew an oxide or a nitride, it grew no metal, but nothing else either. For 7 precursors, its temperatures of decomposition were a mean 219 K from the published ones (42% of the absolute temperature; +162 K with its sign), or 120 K (23%; +40 K) if their carbon can become graphite, against 85 K for guessing their median. Many of the published ones are only upper bounds, and one is disputed. On the old cases, which are no test of the changes, it grew the metal in 19 of the 24 that did (RPBE in 4, and rev-vdW-DF2 in 2 if every adsorbate crowds every other), and wrongly in 3 of the 11 that didn't. It was off by 78 K (16%; +58 K) in 18 lowest reported temperatures of growth, against 47 K for guessing, and by 267 K (50%; +255 K) in 8 of decomposition, or 126 K (24%; +37 K) with graphite, against 86 K. Temperatures outside 50 to 650 °C count as those ends, and without graphite 9 of the 15 precursors didn't decompose below 650 °C. Most of the processes that grew the metal burn the ligands of Ru, Rh or Ir, and none confirms the model's growth from a chloride, or of a silicide or an aluminide. The model also missed our pass mark on published processes for Co, Cu, Ni, Pt, W and four nitrides, with no silicide or aluminide among them. They were listed beforehand, but the model was then changed after runs on closely related cycles, and a few weren't calculated. In rev-vdW-DF2 it grew the metal in 13 of 15 that did (7 if every adsorbate crowds every other, and 4 in RPBE), though two of those were only a Cu precursor's own decomposition. The count stayed at 13 until more of nitrogen's steps were added, which made it 14, but that came after these results had been seen, so the gain is no test. It grew the metal in just 2 of 12 more that had been set aside as poorer tests. It grew a conducting nitride in 2 of 10 that did, and only from 450 °C. Of 28 that gave an oxide, another nitride or nothing, it wrongly grew the conductor in 11 (4 with that crowding), and nothing in 14. With O₂ or O₃ as the only co-reactant, all 12 processes of Co, Cu, Ni and W really gave oxides, but it gave the metal in 7. It was off by a mean 122 K (23% of the absolute temperature; +89 K with its sign) in 11 lowest reported temperatures of growth, most of all on the nitrides, against 79 K for guessing their median. In 11 temperatures of decomposition, many only bounds and none on Cu or Ni, it was off by 264 K (51%; +264 K), or 135 K (26%; +84 K) with graphite, against 66 K. Those figures count as 650 °C the 2 that didn't grow below that, and the 7 that didn't decompose (1 with graphite)."], "members": [{"member": "Ti(C6H6)2", "note": "No temperature can be given in RPBE. The precursor's carbon has no sink in the model's main runs, so any that stays shuts the face, and limits the growth by assumption. A lack of deposition by the precursor alone, or a window's upper end, is therefore no sign that it's stable. In the other limit, if its carbon can also become graphite with no barrier, which may be too easy, the precursor alone first goes on depositing at 425 °C in rev-vdW-DF2. Only bare C atoms and chains become graphite, so any other fragments can jam the face, and delay that by over 100 K.", "rev-vdW-DF2": 698.0, "r²SCAN+rVV10": 748.0, "optB88-vdW": 723.0}, {"member": "Ti(CH3)2Cp2", "note": "No temperature can be given in RPBE. The precursor's carbon has no sink in the model's main runs, so any that stays shuts the face, and limits the growth by assumption. A lack of deposition by the precursor alone, or a window's upper end, is therefore no sign that it's stable. In the other limit, if its carbon can also become graphite with no barrier, which may be too easy, the precursor alone first goes on depositing at 475 °C in rev-vdW-DF2. Only bare C atoms and chains become graphite, so any other fragments can jam the face, and delay that by over 100 K.", "rev-vdW-DF2": 748.0, "r²SCAN+rVV10": 748.0, "optB88-vdW": 723.0}, {"member": "Ti(CH3)Cl3", "note": "No temperature can be given in RPBE. The precursor's carbon has no sink in the model's main runs, so any that stays shuts the face, and limits the growth by assumption. A lack of deposition by the precursor alone, or a window's upper end, is therefore no sign that it's stable. In the other limit, if its carbon can also become graphite with no barrier, which may be too easy, the precursor alone first goes on depositing at 200 °C in rev-vdW-DF2. Only bare C atoms and chains become graphite, so any other fragments can jam the face, and delay that by over 100 K. Near or below the simulated amounts of C*, DFT's layers rebuild the face or react, so their saturation is unsure, and a real face may go on reacting."}, {"member": "Ti(CH3CH(CH3)O)4", "note": "No temperature can be given in r²SCAN+rVV10, optB88-vdW and RPBE. With shared crowding, none. The precursor's carbon has no sink in the model's main runs, so any that stays shuts the face, and limits the growth by assumption. A lack of deposition by the precursor alone, or a window's upper end, is therefore no sign that it's stable. In the other limit, if its carbon can also become graphite with no barrier, which may be too easy, the precursor alone first goes on depositing at 650 °C in rev-vdW-DF2. Only bare C atoms and chains become graphite, so any other fragments can jam the face, and delay that by over 100 K. Near or below the simulated amounts of O*, DFT's layers rebuild the face or react, so their saturation is unsure, and a real face may go on reacting.", "rev-vdW-DF2": 923.0}, {"member": "Ti(N(CH3)2)2Cl2", "note": "No temperature can be given in RPBE. Any metal from the precursor by itself grows at this compound face's rates, though it would soon cover the face, so such growth may be false. The precursor's carbon has no sink in the model's main runs, so any that stays shuts the face, and limits the growth by assumption. A lack of deposition by the precursor alone, or a window's upper end, is therefore no sign that it's stable. Only bare C atoms and chains become graphite, so any other fragments can jam the face, and delay that by over 100 K. Near or below the simulated amounts of C*, DFT's layers rebuild the face or react, so their saturation is unsure, and a real face may go on reacting.", "rev-vdW-DF2": 498.0, "optB88-vdW": 498.0}, {"member": "Ti(N(CH3)2)3Cp", "note": "No temperature can be given in RPBE. With shared crowding, none. The precursor's carbon has no sink in the model's main runs, so any that stays shuts the face, and limits the growth by assumption. A lack of deposition by the precursor alone, or a window's upper end, is therefore no sign that it's stable. In the other limit, if its carbon can also become graphite with no barrier, which may be too easy, the precursor alone first goes on depositing at 575 °C in rev-vdW-DF2. Only bare C atoms and chains become graphite, so any other fragments can jam the face, and delay that by over 100 K.", "rev-vdW-DF2": 848.0, "r²SCAN+rVV10": 773.0, "optB88-vdW": 723.0}, {"member": "Ti(N(CH3)2)4", "note": "No temperature can be given in RPBE. Any metal from the precursor by itself grows at this compound face's rates, though it would soon cover the face, so such growth may be false. The precursor's carbon has no sink in the model's main runs, so any that stays shuts the face, and limits the growth by assumption. A lack of deposition by the precursor alone, or a window's upper end, is therefore no sign that it's stable. In the other limit, if its carbon can also become graphite with no barrier, which may be too easy, the precursor alone first goes on depositing at 150 °C in rev-vdW-DF2. Only bare C atoms and chains become graphite, so any other fragments can jam the face, and delay that by over 100 K. Near or below the simulated amounts of C*, DFT's layers rebuild the face or react, so their saturation is unsure, and a real face may go on reacting.", "rev-vdW-DF2": 423.0, "r²SCAN+rVV10": 448.0, "optB88-vdW": 423.0}, {"member": "TiCpCl3", "note": "No temperature can be given in RPBE. With shared crowding, 923 K. The precursor's carbon has no sink in the model's main runs, so any that stays shuts the face, and limits the growth by assumption. A lack of deposition by the precursor alone, or a window's upper end, is therefore no sign that it's stable. In the other limit, if its carbon can also become graphite with no barrier, which may be too easy, the precursor alone first goes on depositing at 475 °C in rev-vdW-DF2. Only bare C atoms and chains become graphite, so any other fragments can jam the face, and delay that by over 100 K.", "rev-vdW-DF2": 748.0, "r²SCAN+rVV10": 773.0, "optB88-vdW": 723.0}]}, {"quantity": "the width of the film's window of self-limited growth up to 400 °C, in K (25 for each temperature in it)", "methods_and_checks": ["Our own mean-field simulations of thermal ALD on one face of the film, every 25 °C from 50 to 650 °C, with rate constants from plane-wave DFT: rev-vdW-DF2's structures and vibrations, and each functional's single points. Doses are 10 Pa of the precursor for 2 s and 100 Pa of each co-reactant for 10 s. optB88-vdW is close kin to rev-vdW-DF2, and RPBE has no dispersion, which can give a molecule a false barrier to landing. The model has only the film's own surface and buries free carbon only where a quantity says so, so it can miss the decomposition that ends a real window. It assumes that by-products never return, so that an uphill cycle can run, that a dose of Si or B limits itself, and that just one layer of a compound film can react in a cycle, and mixes freely. It also assumes that H and a co-reactant's own species don't crowd the precursor's, though in DFT's layers they do. Many windows rest on that, so a note gives rev-vdW-DF2's value with shared crowding where it differs. Each cycle has its own list of steps, whose choice can change a carbon-bearing precursor's growth hundreds of times, and decide whether there is any. A full layer can jam, since a step's products need their whole size in it, which can give a false lack of growth. Growth can be very sensitive to those sizes: making one residue 7% smaller cut one cycle's a hundredfold, and giving fragments that differ only in H their own sizes, in place of one, moved some onsets by over 200 K, in several functionals alike. Growth counts as the film's where it's near its composition, the precursor doesn't go on depositing with its residues, and no one foreign solid stays favoured, with over one atom a nm² of its foreign elements on the face, through all the doses (in unlimited growth, the precursor's) of the last cycle, or of most of the last ones where they swing. One usually is after some dose, so a real film may be impure. Growth doesn't count as self-limited where a longer dose of the precursor, or of a co-reactant with Al or Zn, was found to raise the deposit steeply, to several layers. All four functionals put every checked deposition from a halide, a carbonyl or RuO4 too far uphill, by about half of its enthalpy's mean size, so a lack of growth, or etching, may be false even where they agree. This model missed our pass mark against published processes (70% of each outcome right, and temperatures within 50 K, better than guessing their median and 75% in order). So did an earlier version, whose cases guided its changes. It ran at its own doses, on flat faces, and is fitted to no case, but wasn't built blind to any. Growth counted, self-limited or not, at any temperature that the paper tried, unless one foreign solid stayed favoured. The figures are rev-vdW-DF2's. Its new cases are too few for a pass. Of 6 processes that grew the metal, it grew it in 3, but all of those are just old cases with one more dose. In 6 that grew an oxide or a nitride, it grew no metal, but nothing else either. For 7 precursors, its temperatures of decomposition were a mean 219 K from the published ones (42% of the absolute temperature; +162 K with its sign), or 120 K (23%; +40 K) if their carbon can become graphite, against 85 K for guessing their median. Many of the published ones are only upper bounds, and one is disputed. On the old cases, which are no test of the changes, it grew the metal in 19 of the 24 that did (RPBE in 4, and rev-vdW-DF2 in 2 if every adsorbate crowds every other), and wrongly in 3 of the 11 that didn't. It was off by 78 K (16%; +58 K) in 18 lowest reported temperatures of growth, against 47 K for guessing, and by 267 K (50%; +255 K) in 8 of decomposition, or 126 K (24%; +37 K) with graphite, against 86 K. Temperatures outside 50 to 650 °C count as those ends, and without graphite 9 of the 15 precursors didn't decompose below 650 °C. Most of the processes that grew the metal burn the ligands of Ru, Rh or Ir, and none confirms the model's growth from a chloride, or of a silicide or an aluminide. The model also missed our pass mark on published processes for Co, Cu, Ni, Pt, W and four nitrides, with no silicide or aluminide among them. They were listed beforehand, but the model was then changed after runs on closely related cycles, and a few weren't calculated. In rev-vdW-DF2 it grew the metal in 13 of 15 that did (7 if every adsorbate crowds every other, and 4 in RPBE), though two of those were only a Cu precursor's own decomposition. The count stayed at 13 until more of nitrogen's steps were added, which made it 14, but that came after these results had been seen, so the gain is no test. It grew the metal in just 2 of 12 more that had been set aside as poorer tests. It grew a conducting nitride in 2 of 10 that did, and only from 450 °C. Of 28 that gave an oxide, another nitride or nothing, it wrongly grew the conductor in 11 (4 with that crowding), and nothing in 14. With O₂ or O₃ as the only co-reactant, all 12 processes of Co, Cu, Ni and W really gave oxides, but it gave the metal in 7. It was off by a mean 122 K (23% of the absolute temperature; +89 K with its sign) in 11 lowest reported temperatures of growth, most of all on the nitrides, against 79 K for guessing their median. In 11 temperatures of decomposition, many only bounds and none on Cu or Ni, it was off by 264 K (51%; +264 K), or 135 K (26%; +84 K) with graphite, against 66 K. Those figures count as 650 °C the 2 that didn't grow below that, and the 7 that didn't decompose (1 with graphite)."], "members": [{"member": "Ti(C6H6)2", "note": "The precursor's carbon has no sink in the model's main runs, so any that stays shuts the face, and limits the growth by assumption. A lack of deposition by the precursor alone, or a window's upper end, is therefore no sign that it's stable. In the other limit, if its carbon can also become graphite with no barrier, which may be too easy, the precursor alone first goes on depositing at 425 °C in rev-vdW-DF2. Only bare C atoms and chains become graphite, so any other fragments can jam the face, and delay that by over 100 K. Near or below the simulated amounts of Si*, DFT's layers rebuild the face or react, so their saturation is unsure, and a real face may go on reacting.", "rev-vdW-DF2": 0.0, "r²SCAN+rVV10": 0.0, "optB88-vdW": 0.0, "RPBE": 0.0}, {"member": "Ti(CH3)2Cp2", "note": "The precursor's carbon has no sink in the model's main runs, so any that stays shuts the face, and limits the growth by assumption. A lack of deposition by the precursor alone, or a window's upper end, is therefore no sign that it's stable. In the other limit, if its carbon can also become graphite with no barrier, which may be too easy, the precursor alone first goes on depositing at 475 °C in rev-vdW-DF2. Only bare C atoms and chains become graphite, so any other fragments can jam the face, and delay that by over 100 K. Near or below the simulated amounts of Si*, DFT's layers rebuild the face or react, so their saturation is unsure, and a real face may go on reacting.", "rev-vdW-DF2": 0.0, "r²SCAN+rVV10": 0.0, "optB88-vdW": 0.0, "RPBE": 0.0}, {"member": "Ti(CH3)Cl3", "note": "The precursor's carbon has no sink in the model's main runs, so any that stays shuts the face, and limits the growth by assumption. A lack of deposition by the precursor alone, or a window's upper end, is therefore no sign that it's stable. In the other limit, if its carbon can also become graphite with no barrier, which may be too easy, the precursor alone first goes on depositing at 200 °C in rev-vdW-DF2. Only bare C atoms and chains become graphite, so any other fragments can jam the face, and delay that by over 100 K. Near or below the simulated amounts of C* and Si*, DFT's layers rebuild the face or react, so their saturation is unsure, and a real face may go on reacting.", "rev-vdW-DF2": 0.0, "r²SCAN+rVV10": 0.0, "optB88-vdW": 0.0, "RPBE": 0.0}, {"member": "Ti(CH3CH(CH3)O)4", "note": "The precursor's carbon has no sink in the model's main runs, so any that stays shuts the face, and limits the growth by assumption. A lack of deposition by the precursor alone, or a window's upper end, is therefore no sign that it's stable. In the other limit, if its carbon can also become graphite with no barrier, which may be too easy, the precursor alone first goes on depositing at 650 °C in rev-vdW-DF2. Only bare C atoms and chains become graphite, so any other fragments can jam the face, and delay that by over 100 K. Near or below the simulated amounts of O* and Si*, DFT's layers rebuild the face or react, so their saturation is unsure, and a real face may go on reacting.", "rev-vdW-DF2": 0.0, "r²SCAN+rVV10": 0.0, "optB88-vdW": 0.0, "RPBE": 0.0}, {"member": "Ti(N(CH3)2)2Cl2", "note": "Any metal from the precursor by itself grows at this compound face's rates, though it would soon cover the face, so such growth may be false. The precursor's carbon has no sink in the model's main runs, so any that stays shuts the face, and limits the growth by assumption. A lack of deposition by the precursor alone, or a window's upper end, is therefore no sign that it's stable. Only bare C atoms and chains become graphite, so any other fragments can jam the face, and delay that by over 100 K. Near or below the simulated amounts of C* and Si*, DFT's layers rebuild the face or react, so their saturation is unsure, and a real face may go on reacting.", "rev-vdW-DF2": 0.0, "r²SCAN+rVV10": 0.0, "optB88-vdW": 0.0, "RPBE": 0.0}, {"member": "Ti(N(CH3)2)3Cp", "note": "The precursor's carbon has no sink in the model's main runs, so any that stays shuts the face, and limits the growth by assumption. A lack of deposition by the precursor alone, or a window's upper end, is therefore no sign that it's stable. In the other limit, if its carbon can also become graphite with no barrier, which may be too easy, the precursor alone first goes on depositing at 575 °C in rev-vdW-DF2. Only bare C atoms and chains become graphite, so any other fragments can jam the face, and delay that by over 100 K. Near or below the simulated amounts of Si*, DFT's layers rebuild the face or react, so their saturation is unsure, and a real face may go on reacting.", "rev-vdW-DF2": 0.0, "r²SCAN+rVV10": 0.0, "optB88-vdW": 0.0, "RPBE": 0.0}, {"member": "Ti(N(CH3)2)4", "note": "Any metal from the precursor by itself grows at this compound face's rates, though it would soon cover the face, so such growth may be false. The precursor's carbon has no sink in the model's main runs, so any that stays shuts the face, and limits the growth by assumption. A lack of deposition by the precursor alone, or a window's upper end, is therefore no sign that it's stable. In the other limit, if its carbon can also become graphite with no barrier, which may be too easy, the precursor alone first goes on depositing at 150 °C in rev-vdW-DF2. Only bare C atoms and chains become graphite, so any other fragments can jam the face, and delay that by over 100 K. Near or below the simulated amounts of C* and Si*, DFT's layers rebuild the face or react, so their saturation is unsure, and a real face may go on reacting.", "rev-vdW-DF2": 0.0, "r²SCAN+rVV10": 0.0, "optB88-vdW": 0.0, "RPBE": 0.0}, {"member": "TiBr4", "note": "Near or below the simulated amounts of Si*, DFT's layers rebuild the face or react, so their saturation is unsure, and a real face may go on reacting.", "rev-vdW-DF2": 0.0, "r²SCAN+rVV10": 0.0, "optB88-vdW": 0.0, "RPBE": 0.0}, {"member": "TiCl4", "note": "Near or below the simulated amounts of Si*, DFT's layers rebuild the face or react, so their saturation is unsure, and a real face may go on reacting.", "rev-vdW-DF2": 0.0, "r²SCAN+rVV10": 0.0, "optB88-vdW": 0.0, "RPBE": 0.0}, {"member": "TiCpCl3", "note": "The precursor's carbon has no sink in the model's main runs, so any that stays shuts the face, and limits the growth by assumption. A lack of deposition by the precursor alone, or a window's upper end, is therefore no sign that it's stable. In the other limit, if its carbon can also become graphite with no barrier, which may be too easy, the precursor alone first goes on depositing at 475 °C in rev-vdW-DF2. Only bare C atoms and chains become graphite, so any other fragments can jam the face, and delay that by over 100 K. Near or below the simulated amounts of Si*, DFT's layers rebuild the face or react, so their saturation is unsure, and a real face may go on reacting.", "rev-vdW-DF2": 0.0, "r²SCAN+rVV10": 0.0, "optB88-vdW": 0.0, "RPBE": 0.0}, {"member": "TiF4", "note": "With shared crowding, 0 K. TiF3 leaves as fast as its vapour pressure in the model allows at 375 to 425 °C in r²SCAN+rVV10; 325 to 350 °C in optB88-vdW. That rate is an upper bound, and the pressure can be several powers of ten off, so any etching, onset or end of growth there is unsure. In rev-vdW-DF2 at 350 to 400 °C a dose converts or removes nearly all of the main solid in the one layer within reach, so with a deeper reach it might go on. Near or below the simulated amounts of Si*, DFT's layers rebuild the face or react, so their saturation is unsure, and a real face may go on reacting.", "rev-vdW-DF2": 150.0, "RPBE": 0.0}, {"member": "TiI4", "note": "With shared crowding, 75 K. Up to 400 °C the film is etched as TiI3 (which is assumed to be as volatile as TiBr3) in only some functionals (400 °C in r²SCAN+rVV10), so that may be their error. Near or below the simulated amounts of Si*, DFT's layers rebuild the face or react, so their saturation is unsure, and a real face may go on reacting.", "rev-vdW-DF2": 0.0, "r²SCAN+rVV10": 0.0, "RPBE": 0.0}]}]}